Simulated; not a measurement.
{"material": "P4/nmm ThOS(001) on Pa-3 PtAs₂(100)", "family": "junctions of semiconductors and insulators", "design": {"substrate": "PtAs2", "film": "ThOS", "fit": 1}, "method": "One abrupt interface between two stoichiometric slabs in vacuum, at 0 K, with the film strained to the substrate. Indices are on the axes of each space group's standard setting. Each crystal was relaxed beforehand in r²SCAN+rVV10 in VASP. The learned potential PET-MAD ranked its faces and endings, and with D3 chose the arrangement, and but for magnetic metals and some other magnets set the film's thinning and inner displacements and each slab's far face, which DFT holds as they are. r²SCAN+rVV10 in our DFT code (PAW, 480 eV, dipole correction) relaxed up to 6 Å on each side of the interface, and the same atoms of each slab alone, for up to three pairs of endings. The values are those of the pair with the highest work of separation less the cost of its two cuts, which is the potential's less what the bare slabs gain in DFT. Band edges are those of the unstrained bulk crystals in HSE06, plus any spin–orbit shift, lined up by the atoms' potentials in each slab's middle, and followed to the interface along any field there. The spin–orbit shifts of PtAs₂ and ThOS are from r²SCAN in VASP.", "check_against_measurements": {"summary": "The valence offsets were compared with published measurements on 103 pairs, whatever face was measured, and the conduction offsets on 40, many of them derived from measured gaps. They were 0.91 and 0.93 eV off (root mean square). Half of the valence offsets were within 0.38 eV, but 19 missed by over 1 eV, and the worst by 3.9 eV. Sorted afterwards, those with a face that is said to be made neutral by a partly filled plane, or with a warning of a field, did no better than predicting no change, and those with a gap of over 6 eV were about 1.2 eV off. The work and the dipole are unchecked. About a fifth of the library was added after this comparison: most of its magnets, ordered alloys and semimetals, every crystal of over 24 atoms, and those with Pr, Nd or a noble gas.", "properties": {"valence offset": {"bar": "missed, with a mean error in a change of 0.92 eV, against a bar of 0.35 and 1.76 for predicting no change", "least_change_taken_as_resolved": "0.95 eV"}, "conduction offset": {"bar": "missed, with a mean error in a change of 0.70 eV, against a bar of 0.35 and 1.42 for predicting no change", "least_change_taken_as_resolved": "0.95 eV"}}}, "warnings": ["Nothing tests how far the two crystals would react in time, or whether this interface could be grown. Other faces, endings or oxygen contents can give very different values."], "caution": "Some of these results are doubtful; see the notes after them.", "substrate": {"formula": "PtAs2", "space_group": "Pa-3", "lattice_lengths_A": [5.996, 5.996, 5.996], "face": "(100)", "cells_in_the_ending": 1, "outer_planes_before_relaxing": "As₂, Pt₂ at 0.7 Å, As₂ at 1.4 Å, As₂ at 3.0 Å", "on_the_relaxed_bare_face": "each element's outermost atom lies at a depth of 0.0 Å for As and 0.8 Å for Pt", "hse06_gap_eV": 0.64, "r2scan_rvv10_gap_without_spin_orbit_coupling_eV": 0.44, "spin_orbit_coupling_included": true, "bare_ionisation_energy_eV": 5.54, "bare_electron_affinity_eV": 4.9}, "film": {"formula": "ThOS", "space_group": "P4/nmm", "lattice_lengths_A": [3.967, 3.967, 6.753], "face": "(001)", "cells_in_the_ending": 1, "outer_planes_before_relaxing": "S, Th at 1.1 Å, O₂ at 2.4 Å", "on_the_relaxed_bare_face": "each element's outermost atom lies at a depth of 0.0 Å for S, 1.2 Å for Th and 2.6 Å for O", "note": "The lattice lengths are the unstrained crystal's, and the bare levels the strained film's.", "hse06_gap_eV": 1.85, "r2scan_rvv10_gap_without_spin_orbit_coupling_eV": 1.46, "spin_orbit_coupling_included": true, "bare_ionisation_energy_eV": 6.74, "bare_electron_affinity_eV": 4.89}, "fit": "5 cells of ThOS(001) on 2 of PtAs₂(100), with [2-10] along [011], in 71.9 Å² and 216 atoms; the film is strained by −4.4% and −4.4% in the plane and +4.6% along its normal", "values": {"valence_offset_eV": null, "conduction_offset_eV": null, "work_of_separation_J_per_m2": 0.48, "shortest_distance_across_A": 2.34, "interface_dipole_eV": null, "alignment": null}, "standard_errors": {}, "definitions": {"valence_offset_eV": "The film's valence edge less the substrate's.", "conduction_offset_eV": "The film's conduction edge less the substrate's.", "work_of_separation_J_per_m2": "The energy to part the interface into two relaxed slabs, with the film still strained.", "shortest_distance_across_A": "The shortest distance between an atom of the substrate and one of the film.", "interface_dipole_eV": "How far joining raises the film's levels against the substrate's, from where a common vacuum level puts them."}, "search": ["the learned potential PET-MAD, with D3's dispersion, relaxed 32 placings, and has a work of separation of 0.73 J/m² for this one", "PtAs₂ ends, before relaxing and in one cell of its face, in As₂, Pt₂ at 0.7 Å, As₂ at 1.4 Å, As₂ at 3.0 Å", "ThOS ends, before relaxing and in one cell of its face, in S, Th at 1.1 Å, O₂ at 2.4 Å"], "other_endings": [], "bonding": "shortest distance across 2.34 Å (S–As, the film's atom first); contacts within 1.17 times their covalent radii and 0.7 Å of both atoms' shortest: S–As 2.8 per nm² at 2.34–2.40 Å, S–Pt 1.4 per nm² at 2.72 Å, Th–As 2.8 per nm² at 3.19–3.24 Å", "structure": {"cell_A": [[5.996, 5.996, 0.0], [-5.996, 5.996, 0.0], [0.0, 0.0, 64.0]], "symbols": "As As Pt Pt As As As As Pt Pt As As As As Pt Pt As As As As Pt Pt As As As As Pt Pt As As As As Pt Pt As As As As Pt Pt As As As As Pt Pt As As As As Pt Pt As As As As Pt Pt As As As As Pt Pt As As As As Pt Pt As As As As Pt Pt As As As As Pt Pt As As As As Pt Pt As As As As Pt Pt As As S Th O O Th S S Th O O Th S S Th O O Th S S Th O O Th S S Th O O Th S S Th O O Th S S Th O O Th S S Th O O Th S S Th O O Th S S Th O O Th S S Th O O Th S S Th O O Th S S Th O O Th S S Th O O Th S S Th O O Th S S Th O O Th S S Th O O Th S S Th O O Th S S Th O O Th S S Th O O Th S", "substrate_atoms": 96, "positions_from_the_learned_potential_A": [[3.76, 3.82, 6.69], [-0.77, 6.82, 6.69], [-0.06, 3.02, 7.47], [-2.94, 6.02, 7.47], [2.29, 2.33, 7.93], [0.7, 5.33, 7.93], [3.7, 5.29, 9.69], [-0.71, 8.29, 9.68], [0.01, 11.99, 10.33], [2.99, 2.99, 10.33], [-3.71, 6.7, 11.02], [0.71, 3.7, 11.02], [3.7, 3.7, 12.63], [-0.7, 6.69, 12.63], [-0.0, 3.0, 13.33], [-3.0, 6.0, 13.33], [2.3, 2.3, 14.03], [0.7, 5.3, 14.03], [3.7, 5.3, 15.63], [-0.7, 8.3, 15.63], [0.0, 0.0, 16.33], [3.0, 3.0, 16.33], [-3.7, 6.69, 17.02], [0.7, 3.7, 17.02], [3.7, 3.7, 18.63], [-0.7, 6.69, 18.63], [-0.0, 3.0, 19.32], [-3.0, 6.0, 19.32], [2.3, 2.3, 20.02], [0.7, 5.3, 20.02], [3.7, 5.3, 21.63], [-0.7, 8.3, 21.63], [0.0, 0.0, 22.32], [3.0, 3.0, 22.32], [-3.7, 6.69, 23.02], [0.7, 3.7, 23.02], [3.7, 3.71, 24.61], [-0.71, 6.71, 24.61], [-0.01, 2.98, 25.33], [-2.99, 5.99, 25.32], [-3.7, 8.27, 25.93], [0.7, 5.3, 25.93], [3.74, 5.25, 27.68], [-0.73, 8.29, 27.64], [0.03, 11.93, 28.28], [2.96, 3.0, 28.16], [-3.75, 6.79, 28.97], [0.76, 3.8, 28.74], [-2.23, 3.82, 6.69], [-0.77, 0.82, 6.69], [-0.06, 9.02, 7.47], [3.06, 6.02, 7.47], [2.29, 8.33, 7.93], [-5.29, 5.33, 7.93], [-2.3, 5.29, 9.69], [-0.71, 2.29, 9.68], [0.01, 5.99, 10.33], [2.99, 8.99, 10.33], [2.29, 6.7, 11.02], [0.71, 9.7, 11.02], [-2.3, 3.7, 12.63], [5.3, 6.69, 12.63], [-0.0, 8.99, 13.33], [3.0, 6.0, 13.33], [2.3, 8.3, 14.03], [0.7, 11.29, 14.03], [-2.3, 5.3, 15.63], [-0.7, 2.3, 15.63], [-0.0, 6.0, 16.33], [3.0, 8.99, 16.33], [2.3, 6.69, 17.02], [0.7, 9.69, 17.02], [-2.3, 3.7, 18.63], [5.3, 6.69, 18.63], [-0.0, 8.99, 19.32], [3.0, 6.0, 19.32], [2.3, 8.3, 20.02], [0.7, 11.29, 20.02], [-2.3, 5.3, 21.63], [-0.7, 2.3, 21.63], [-0.0, 6.0, 22.32], [3.0, 8.99, 22.32], [2.3, 6.69, 23.02], [0.7, 9.69, 23.02], [-2.28, 3.71, 24.62], [5.3, 6.69, 24.63], [-0.01, 9.0, 25.32], [3.01, 6.0, 25.34], [2.3, 8.32, 25.97], [-5.3, 5.3, 26.01], [-2.32, 5.35, 27.68], [-0.74, 2.25, 27.67], [-0.03, 6.01, 28.21], [-3.02, 3.05, 28.24], [2.18, 6.82, 28.73], [0.72, 9.66, 28.98], [-3.98, 6.78, 57.31], [-1.58, 7.98, 56.11], [-3.38, 8.58, 54.71], [-2.18, 6.18, 54.71], [-3.98, 6.78, 53.3], [-1.58, 7.98, 52.16], [-3.98, 6.78, 50.23], [-1.58, 7.98, 49.09], [-3.38, 8.58, 47.66], [-2.18, 6.18, 47.67], [-3.98, 6.78, 46.25], [-1.58, 7.98, 45.09], [-3.98, 6.78, 43.17], [-1.58, 7.98, 42.02], [-3.38, 8.58, 40.6], [-2.18, 6.18, 40.6], [-3.98, 6.78, 39.18], [-1.58, 7.98, 38.03], [-3.98, 6.78, 36.11], [-1.58, 7.97, 34.98], [-3.38, 8.57, 33.55], [-2.19, 6.17, 33.55], [-3.97, 6.75, 32.12], [-1.57, 8.0, 31.01], [-0.38, 5.58, 57.31], [2.02, 6.78, 56.11], [0.22, 7.38, 54.71], [1.42, 4.98, 54.71], [-0.38, 5.58, 53.3], [2.02, 6.78, 52.16], [-0.38, 5.58, 50.23], [2.02, 6.78, 49.09], [0.22, 7.38, 47.66], [1.42, 4.98, 47.67], [-0.38, 5.58, 46.25], [2.02, 6.78, 45.09], [-0.38, 5.58, 43.17], [2.02, 6.78, 42.02], [0.22, 7.38, 40.6], [1.42, 4.98, 40.6], [-0.38, 5.58, 39.18], [2.02, 6.78, 38.03], [-0.38, 5.58, 36.11], [2.0, 6.78, 35.0], [0.22, 7.38, 33.54], [1.41, 4.98, 33.53], [-0.42, 5.61, 32.16], [2.06, 6.73, 31.06], [0.82, 9.18, 57.31], [-2.78, 4.38, 56.11], [-4.58, 4.98, 54.71], [2.62, 8.58, 54.71], [0.82, 9.18, 53.3], [-2.78, 4.38, 52.16], [0.82, 9.18, 50.23], [-2.78, 4.38, 49.09], [-4.58, 4.98, 47.66], [2.61, 8.58, 47.67], [0.82, 9.18, 46.25], [-2.78, 4.38, 45.09], [0.82, 9.18, 43.17], [-2.78, 4.38, 42.02], [-4.58, 4.98, 40.6], [2.61, 8.58, 40.6], [0.82, 9.18, 39.18], [-2.78, 4.38, 38.03], [0.82, 9.18, 36.11], [-2.79, 4.38, 35.0], [-4.58, 4.99, 33.52], [2.6, 8.58, 33.58], [0.81, 9.21, 32.14], [-2.7, 4.24, 30.89], [-1.58, 1.99, 57.31], [0.82, 3.18, 56.11], [-0.98, 3.79, 54.71], [0.22, 1.39, 54.71], [-1.58, 1.98, 53.3], [0.82, 3.18, 52.16], [-1.58, 1.98, 50.23], [0.82, 3.18, 49.09], [-0.98, 3.78, 47.66], [0.22, 1.39, 47.67], [-1.58, 1.98, 46.25], [0.82, 3.18, 45.09], [-1.58, 1.98, 43.17], [0.82, 3.18, 42.02], [-0.98, 3.78, 40.6], [0.22, 1.39, 40.6], [-1.58, 1.98, 39.18], [0.82, 3.18, 38.03], [-1.58, 1.98, 36.11], [0.82, 3.19, 35.0], [-0.98, 3.8, 33.58], [0.24, 1.39, 33.56], [-1.59, 2.0, 32.27], [0.78, 3.21, 31.02], [3.21, 4.38, 57.31], [-0.38, 11.58, 56.11], [3.82, 6.18, 54.71], [-0.98, 9.78, 54.71], [3.22, 4.38, 53.3], [-0.38, 11.58, 52.16], [3.22, 4.38, 50.23], [-0.38, 11.58, 49.09], [3.81, 6.18, 47.66], [-0.98, 9.78, 47.67], [3.21, 4.38, 46.25], [-0.38, 11.58, 45.09], [3.22, 4.38, 43.17], [-0.38, 11.58, 42.02], [3.81, 6.18, 40.6], [-0.98, 9.78, 40.6], [3.21, 4.38, 39.18], [-0.38, 11.58, 38.03], [3.22, 4.38, 36.11], [-0.37, 11.58, 35.0], [3.82, 6.17, 33.58], [-0.97, 9.8, 33.57], [3.24, 4.35, 32.22], [5.51, 5.74, 30.9]], "relaxed_positions_A": [[3.76, 3.82, 6.69], [-0.77, 6.82, 6.69], [-0.06, 3.02, 7.47], [-2.94, 6.02, 7.47], [2.29, 2.33, 7.93], [0.7, 5.33, 7.93], [3.7, 5.29, 9.69], [-0.71, 8.29, 9.68], [0.01, 11.99, 10.33], [2.99, 2.99, 10.33], [-3.71, 6.7, 11.02], [0.71, 3.7, 11.02], [3.7, 3.7, 12.63], [-0.7, 6.69, 12.63], [0.0, 3.0, 13.33], [-3.0, 6.0, 13.33], [2.3, 2.3, 14.03], [0.7, 5.3, 14.03], [3.7, 5.3, 15.63], [-0.7, 8.3, 15.63], [0.0, 0.0, 16.33], [3.0, 3.0, 16.33], [-3.7, 6.69, 17.02], [0.7, 3.7, 17.02], [3.7, 3.7, 18.63], [-0.7, 6.69, 18.63], [0.0, 3.0, 19.32], [-3.0, 6.0, 19.32], [2.3, 2.3, 20.02], [0.7, 5.3, 20.02], [3.7, 5.3, 21.63], [-0.7, 8.3, 21.63], [0.0, 0.0, 22.32], [3.0, 3.0, 22.32], [-3.7, 6.69, 23.02], [0.7, 3.7, 23.02], [3.69, 3.69, 24.62], [-0.7, 6.68, 24.63], [0.0, 2.97, 25.29], [-3.01, 5.99, 25.33], [-3.72, 8.26, 25.96], [0.71, 5.26, 25.96], [3.73, 5.27, 27.68], [-0.73, 8.33, 27.69], [0.03, 11.96, 28.28], [2.96, 3.04, 28.19], [-3.76, 6.83, 29.02], [0.76, 3.86, 28.76], [-2.23, 3.82, 6.69], [-0.77, 0.82, 6.69], [-0.06, 9.02, 7.47], [3.06, 6.02, 7.47], [2.29, 8.33, 7.93], [-5.29, 5.33, 7.93], [-2.3, 5.29, 9.69], [-0.71, 2.29, 9.68], [0.01, 5.99, 10.33], [2.99, 8.99, 10.33], [2.29, 6.7, 11.02], [0.71, 9.7, 11.02], [-2.3, 3.7, 12.63], [5.3, 6.69, 12.63], [0.0, 8.99, 13.33], [3.0, 6.0, 13.33], [2.3, 8.3, 14.03], [0.7, 11.29, 14.03], [-2.3, 5.3, 15.63], [-0.7, 2.3, 15.63], [0.0, 6.0, 16.33], [3.0, 8.99, 16.33], [2.3, 6.69, 17.02], [0.7, 9.69, 17.02], [-2.3, 3.7, 18.63], [5.3, 6.69, 18.63], [0.0, 8.99, 19.32], [3.0, 6.0, 19.32], [2.3, 8.3, 20.02], [0.7, 11.29, 20.02], [-2.3, 5.3, 21.63], [-0.7, 2.3, 21.63], [0.0, 6.0, 22.32], [3.0, 8.99, 22.32], [2.3, 6.69, 23.02], [0.7, 9.69, 23.02], [-2.29, 3.71, 24.61], [5.29, 6.68, 24.63], [-0.02, 8.99, 25.34], [3.0, 5.98, 25.32], [2.29, 8.29, 25.93], [-5.31, 5.29, 26.01], [-2.34, 5.39, 27.7], [-0.72, 2.28, 27.66], [-0.05, 6.06, 28.22], [-3.01, 3.07, 28.18], [2.17, 6.85, 28.69], [0.76, 9.7, 29.0], [-3.96, 6.81, 57.42], [-1.57, 8.01, 56.22], [-3.36, 8.61, 54.81], [-2.16, 6.22, 54.82], [-3.96, 6.81, 53.4], [-1.57, 8.01, 52.26], [-3.96, 6.81, 50.34], [-1.57, 8.01, 49.19], [-3.37, 8.61, 47.77], [-2.17, 6.22, 47.77], [-3.96, 6.81, 46.35], [-1.57, 8.01, 45.2], [-3.96, 6.81, 43.28], [-1.57, 8.01, 42.13], [-3.37, 8.61, 40.71], [-2.17, 6.22, 40.71], [-3.96, 6.81, 39.29], [-1.57, 8.01, 38.14], [-3.96, 6.81, 36.21], [-1.56, 8.01, 35.07], [-3.37, 8.61, 33.64], [-2.16, 6.2, 33.64], [-3.94, 6.78, 32.21], [-1.54, 8.04, 31.09], [-0.37, 5.62, 57.42], [2.03, 6.81, 56.22], [0.24, 7.42, 54.81], [1.44, 5.02, 54.82], [-0.37, 5.61, 53.4], [2.03, 6.81, 52.26], [-0.37, 5.61, 50.34], [2.03, 6.81, 49.19], [0.23, 7.41, 47.77], [1.43, 5.02, 47.77], [-0.37, 5.61, 46.35], [2.03, 6.81, 45.2], [-0.37, 5.61, 43.28], [2.03, 6.81, 42.13], [0.23, 7.41, 40.71], [1.43, 5.02, 40.71], [-0.37, 5.61, 39.29], [2.03, 6.81, 38.14], [-0.37, 5.61, 36.21], [2.02, 6.81, 35.09], [0.25, 7.41, 33.62], [1.43, 5.01, 33.61], [-0.4, 5.64, 32.23], [2.09, 6.76, 31.03], [0.83, 9.21, 57.42], [-2.77, 4.42, 56.22], [-4.56, 5.02, 54.81], [2.63, 8.61, 54.82], [0.83, 9.21, 53.4], [-2.76, 4.41, 52.26], [0.83, 9.21, 50.34], [-2.77, 4.42, 49.19], [-4.56, 5.02, 47.77], [2.63, 8.61, 47.77], [0.83, 9.21, 46.35], [-2.76, 4.41, 45.2], [0.83, 9.21, 43.28], [-2.77, 4.42, 42.13], [-4.56, 5.02, 40.71], [2.63, 8.61, 40.71], [0.83, 9.21, 39.29], [-2.76, 4.41, 38.14], [0.83, 9.21, 36.21], [-2.77, 4.41, 35.09], [-4.57, 5.02, 33.61], [2.61, 8.6, 33.64], [0.82, 9.24, 32.21], [-2.7, 4.33, 30.99], [-1.57, 2.02, 57.42], [0.83, 3.22, 56.22], [-0.96, 3.82, 54.81], [0.24, 1.42, 54.82], [-1.57, 2.02, 53.4], [0.83, 3.22, 52.26], [-1.57, 2.02, 50.34], [0.83, 3.22, 49.19], [-0.97, 3.82, 47.77], [0.23, 1.42, 47.77], [-1.57, 2.02, 46.35], [0.83, 3.22, 45.2], [-1.57, 2.02, 43.28], [0.83, 3.22, 42.13], [-0.97, 3.82, 40.71], [0.23, 1.42, 40.71], [-1.57, 2.02, 39.29], [0.83, 3.22, 38.14], [-1.57, 2.02, 36.21], [0.84, 3.22, 35.09], [-0.96, 3.83, 33.66], [0.24, 1.42, 33.64], [-1.57, 2.03, 32.32], [0.78, 3.2, 31.06], [3.23, 4.42, 57.42], [-0.37, 11.61, 56.22], [3.83, 6.22, 54.81], [-0.96, 9.81, 54.82], [3.23, 4.42, 53.4], [-0.37, 11.61, 52.26], [3.23, 4.41, 50.34], [-0.37, 11.61, 49.19], [3.83, 6.21, 47.77], [-0.97, 9.81, 47.77], [3.23, 4.42, 46.35], [-0.37, 11.61, 45.2], [3.23, 4.41, 43.28], [-0.37, 11.61, 42.13], [3.83, 6.21, 40.71], [-0.97, 9.81, 40.71], [3.23, 4.42, 39.29], [-0.37, 11.61, 38.14], [3.23, 4.41, 36.21], [-0.36, 11.62, 35.1], [3.82, 6.2, 33.65], [-0.96, 9.83, 33.65], [3.26, 4.38, 32.28], [5.52, 5.74, 30.94]], "largest_force_eV_per_A": 0.063}, "notes_on_the_results": {"warnings": ["Alone, the slab of PtAs₂ has states deep in its gap, as a face that isn't fully reconstructed does. Its bare levels, the dipole and the work may therefore be far from a real surface's, and so may the line-up where the crystals hardly bond.", "In the slab of ThOS, the elements' potentials have shifted from the bulk's by amounts that differ by 0.41 eV, and their mean places its edges.", "The joined cell has next to no gap in r²SCAN, so the offsets depend on how the states there are filled.", "The comparison with measurements had no search of the whole zone, and took every spin–orbit shift from r²SCAN, so it doesn't test how the edges of PtAs₂ are found here."], "why_null": "Values of valence_offset_eV, conduction_offset_eV, interface_dipole_eV and alignment that aren't known to be sound are left out."}, "run_times": ["structure search with the learned potential PET-MAD and D3 (216 atoms): 408 s on 16 vCPUs (AMD EPYC).", "r²SCAN+rVV10 potentials and edges of a bulk crystal in our DFT code, 2 runs (6 to 12 atoms): 6 to 9 s each on 16 vCPUs (AMD EPYC, Intel Xeon).", "HSE06 band edges of a bulk crystal in our DFT code, 2 runs (6 to 12 atoms): 6 to 10 s each on 16 vCPUs (AMD EPYC).", "r²SCAN+rVV10 relaxation of a slab in our DFT code, 3 runs (96 to 216 atoms): 172 to 726 s each on 16 vCPUs (Intel Xeon).", "r²SCAN+rVV10 single point of a slab in our DFT code (216 atoms): 456 s on 60 vCPUs (Intel Xeon).", "r²SCAN+rVV10 single point of a slab in our DFT code, 2 runs (96 to 120 atoms): 155 to 420 s each on 16 vCPUs (Intel Xeon).", "HSE06 band edges of PtAs₂, at listed points and over the zone, in our DFT code (12 atoms): 17 s on 16 vCPUs (AMD EPYC).", "HSE06 band edges of ThOS, at listed points and over the zone, in our DFT code (6 atoms): 12 s on 16 vCPUs (AMD EPYC)."]}